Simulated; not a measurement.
{"reaction": "YCl3 + N2H4 → Y(NH2NH)Cl2 + HCl", "what": "Protolysis in the gas: the NH2NH of N2H4 takes the place of Cl on Y, and that leaves with its H.", "about": "One reaction of two uncharged molecules in the gas. The first is a precursor for atomic layer or chemical vapour deposition, a fragment of one or the product of its earlier exchanges, and the other a co-reactant, etchant, by-product or radical that it may meet. Such reactions run where doses overlap, and are only analogues of those on a surface. The reaction was listed by rule, so the same pair may react faster in another way, and its molecules may never have been made. Each is taken as a monomer, though some, such as BH3 and many of Al's, dimerise. Formulas show which atoms are joined, and no multiple bonds.", "method": {"program": "PySCF 2.15.1, in Gaussian basis sets with density fitting. Elements beyond Kr have scalar-relativistic core potentials, and lighter ones no relativity.", "search": "The learned potential OrbMol-v2 searched each molecule's shapes, conformers and spins. It sought the path from random guesses with the bonds half made, and by drawing the free molecules together, and followed each saddle down on both sides. Isomers of one complex are taken to interconvert freely.", "structures": "The lowest few forms of each molecule and the lowest path's saddles were relaxed in ωB97X-D3(BJ), in def2-TZVP with def2-SVP on C and H. So were that path's intermediates, and the reactants' complex and the deepest one where the potential binds them by over 34 kJ/mol, in one whole spin. That functional also gave the harmonic vibrations (by finite differences), the dipoles, the Mayer bond orders and the Hirshfeld charges, whose free atoms are spherical, spin-restricted Hartree–Fock ones.", "energies": "Single points on those structures in def2-TZVPD, with no counterpoise correction. ωB97M-V is the main method, and each molecule has the spin that is lowest in it. Open shells are unrestricted, and so is a singlet saddle, pair's complex or molecule with a partly filled d shell, where ωB97X-D3(BJ) finds that lower. Those states were tested for stability only in that functional, from which the others start. The d⁰ molecules of Cr, Ru and Os were tested too, unless a doubt says otherwise, but are taken as open shells only where all four functionals prefer that by 8 kJ/mol or more, since exact exchange favours it. Other singlet molecules are restricted and untested. r²SCAN has no exact exchange, and usually puts barriers too low. Spin–orbit coupling is left out, but for the levels of free O, OH and halogen atoms, which are from separate first-order PBE0 runs in our DFT code.", "CCSD(T)": "On restricted Hartree–Fock orbitals with a frozen core, in def2-TZVPP, plus MP2's change on going to def2-QZVPP. It isn't extrapolated to a complete basis. Transition metals' outer s and p shells, and the d shells of Ga to Br and In to I, are correlated in these valence bases with no counterpoise correction, which overbinds their saddles and complexes (by up to 26 kJ/mol, or 39%, in a few tests in MP2).", "thermal_terms": "Ideal gases at 1 bar, of rigid rotors with unscaled harmonic vibrations, each in one conformer. The entropy of modes under about 100 cm⁻¹ is damped by Grimme's formula. All the methods share these terms.", "rates": "Transition-state theory from the free reactants over each saddle, with Eckart's tunnelling. That is in series with their meeting, as hard spheres 5 Å across, and with the products' parting, by detailed balance with such a meeting (or for a single product, with its falling apart at kT/h). They're forward rates, in the limit of high pressure, with any complex in a steady state. An error of 10 kJ/mol changes one eightfold at 300 °C. The shared entropies' error can be tenfold too, and isn't in the spread."}, "known_errors": ["Against measurements on small molecules, ωB97M-V missed three of our five marks. Its reaction enthalpies are off by 7 kJ/mol on average (8%) in 27 cases with no transition metal, which passed, and by 20 (24%) in 14 with one, which missed. Its 16 rates of abstraction are off threefold on average, which passed. Its 12 other rates are off twentyfold, and their changes between like cases by 106%, which missed. The worst are its only two of transition metals: Ti(NMe2)4 with NH3 is ten million times too slow, for no known reason, and Fe(CO)4 with H2, which changes spin, 20,000 times too fast. Its 20 activation energies are off by 7 kJ/mol (42%), which missed. In that order CCSD(T), which lacks that Ti case, is off by 6%, 16%, elevenfold, eightfold and 21%. Four more cases have no calculated rate. Nearly all the rates are of silanes and germanes, and none is of Mo, W, Ru, Rh or Ir, nor of an exchange between centres, a silylation, an addition to an oxo or a transfer of O.", "In 47 random cases with a rate, most of them small, a separate search from other random starts gave one over ten times higher in 1 (2%), by 300,000 times, and over ten times lower in 2.", "DFT refines only the potential's lowest saddle for a stage, unless that fails. "], "molecules": {"YCl3": {"spin": "singlet", "reacting_bonds": ["Y–Cl 2.43 Å, order 1.02"], "charges_e": ["Y +0.87"], "dipole_D": 0.06, "symmetry_number": 6}, "N2H4": {"spin": "singlet", "reacting_bonds": ["H–N 1.02 Å, order 0.99"], "dipole_D": 2.04, "symmetry_number": 2}, "Y(NH2NH)Cl2": {"spin": "singlet", "reacting_bonds": ["Y–N 2.12 Å, order 0.76; summed over that group's 2 donor atoms, 1.16"], "charges_e": ["Y +0.80"], "dipole_D": 5.39, "symmetry_number": 1}, "HCl": {"spin": "singlet", "reacting_bonds": ["H–Cl 1.28 Å, order 0.99"], "dipole_D": 1.26, "symmetry_number": 1}}, "reaction_enthalpy_at_298_K_kJ_mol": {"ωB97M-V": 44.8, "PW6B95-D3(BJ)": 46.8, "PBE0-D3(BJ)": 47.5, "r²SCAN-D4": 45.6, "CCSD(T)": 38.9, "range": "8.6 kJ/mol, 19% of their mean size", "signs": "agree"}, "of_which_zero_point_kJ_mol": -12.7, "reaction_entropy_at_298_K_J_mol_K": -11.6, "ωB97M-V_reaction_free_energy_at_1_bar_kJ_mol": {"100 °C": 49.2, "200 °C": 50.2, "300 °C": 51.0, "400 °C": 51.6}, "paths": [{"whole_spin": "singlet", "tries": 72, "path": "The lowest found. A lower one may exist.", "stages": [{"no_barrier": "On the potential the free products can fall together into the reactants' complex with no barrier. ωB97X-D3(BJ) single points at 19 places on that approach, from +0 to -236 kJ/mol over those molecules in their lowest spins, show none over 4 kJ/mol, though one between two of them wouldn't show, and that functional and basis tend to bind more than ωB97M-V does."}], "lowest_complexes_found": [{"what": "the reactants' complex", "enthalpy_over_the_free_reactants_at_298_K_kJ_mol": {"ωB97M-V": -153.4, "PW6B95-D3(BJ)": -148.3, "PBE0-D3(BJ)": -150.7, "r²SCAN-D4": -153.6, "range": "5.3 kJ/mol, 3% of their mean size", "signs": "agree"}, "entropy_at_298_K_J_mol_K": -144.0, "parting": ["Y–Cl 2.49 Å, order 0.89", "H–N 1.02 Å, order 0.95"], "forming": ["Y–N 2.46 Å, order 0.26; summed over that group's 2 donor atoms, 0.52", "H–Cl 2.79 Å, order 0.03"], "charge_on_the_first_reactants_atoms_e": -0.4}]}], "rates": {"no_saddle": "The methods enter only by the reaction's free energy, so their agreement says nothing of the rate's error.", "°C": [100, 200, 300, 400], "log10_rate_constant_cm3_per_molecule_and_s": {"ωB97M-V": [-16.3, -14.9, -14.0, -13.3], "PW6B95-D3(BJ)": [-16.6, -15.1, -14.1, -13.4], "PBE0-D3(BJ)": [-16.7, -15.2, -14.2, -13.5], "r²SCAN-D4": [-16.4, -15.0, -14.0, -13.3], "CCSD(T)": [-15.5, -14.2, -13.4, -12.8], "range": [1.2, 1.0, 0.8, 0.7]}, "ωB97M-V_log10_chance_per_collision": [-6.9, -5.6, -4.7, -4.0], "ωB97M-V_limited_at_300_°C_by": "the products' parting, so this is only a ceiling, and the need to line up can make the real rate far lower"}, "doubts": ["Some of these results are doubtful; see the notes after them."], "notes_on_the_results": {"doubts": ["At 100 °C and 1 bar a complex's free energy in ωB97M-V is 99 kJ/mol under both the free reactants' and the products'. So once collisions have cooled it the pair can be held there, and the products may come far more slowly than this rate, which counts only free reactants."]}, "run_times": ["search over shapes, conformers and spins, with the learned potential OrbMol-v2, 4 runs (2 to 8 atoms): 10 to 17 s each on 4 vCPUs (AMD EPYC, Intel Xeon).", "ωB97X-D3(BJ) relaxations and vibrations, and single points in four functionals, in PySCF, 2 runs (4 to 8 atoms): 78 to 227 s each on 8 vCPUs (AMD EPYC).", "ωB97X-D3(BJ) relaxations and vibrations, and single points in four functionals, in PySCF, 2 runs (2 to 6 atoms): 8 to 35 s each on 4 vCPUs (AMD EPYC).", "search for a reaction's path, with the learned potential OrbMol-v2 (10 atoms): 150 s on 16 vCPUs (Intel Xeon).", "ωB97X-D3(BJ) single points along a path, in PySCF (10 atoms): 173 s on 8 vCPUs (AMD EPYC).", "ωB97X-D3(BJ) relaxation of a complex, its vibrations, and single points in four functionals, in PySCF (10 atoms): 493 s on 8 vCPUs (AMD EPYC).", "CCSD(T) in a triple-zeta basis, and MP2 in that and a quadruple-zeta one, in PySCF, 2 runs (4 to 8 atoms): 117 to 400 s each on 8 vCPUs (AMD EPYC).", "CCSD(T) in a triple-zeta basis, and MP2 in that and a quadruple-zeta one, in PySCF, 2 runs (2 to 6 atoms): 4 to 22 s each on 4 vCPUs (AMD EPYC)."]}